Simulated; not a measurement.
{"title": "Ordered monolayers of R–PO(OH)₂ (R = octyl) on bare Ta(110)", "method": "Plane-wave PAW DFT in VASP 6.6.1, at 0 K with no vibrations. rev-vdW-DF2 relaxed the structures, and r²SCAN+rVV10, optB88-vdW and BEEF-vdW are single points on those. The three vdW-DFs use VASP's recommended PAW datasets at 500 eV, and r²SCAN+rVV10 harder ones at 600 eV. The single points have real-space projectors, a dipole correction and on a metal a finer mesh of k-points than the relaxations. Smearing is Gaussian, of 0.15 eV on a metal and otherwise 0.03, and energies are extrapolated to none. At each density, rigid molecules with extended chains were packed from random starts, the learned potential PET-MAD-S with D3 relaxed and varied the best of those, and DFT relaxed the lowest few. The free molecule is the lowest of up to four conformers, with its chain extended. A second search on the potential began from the lowest arrangements of the heads and their protons that it had found with ethyl tails. Where a layer seemed to lie too high it had a further start, which was built from a like layer with another tail or on a like face, or came from a longer search on the potential.", "known_errors": "This kind of calculation missed our marks against measured monolayers, each of which was compared at its measured density, or else at the one with the lowest energy per molecule. For 33 layers the change of work function was off by 0.5 to 0.6 eV (69 to 87%, by the functional), mostly too negative, which is about as poor as guessing one value. Only 8 of those were measured from a clean face, and there rev-vdW-DF2 was off by 0.4 eV (56%). The tilts of 22 were off by 23° (109%), mostly too large. The thicknesses of 13 were off by 18%, and the densities of 18 by 19%, both mostly too small. The energies are unchecked. A second, harder search of 55 random layers found a packing over 0.1 eV lower for 3 of them, by up to 0.3 eV (16%). It moved their changes of work function, which depend strongly on the packing, by about 0.14 eV (12%) on average, and by up to 1.6 eV. Finer k-points moved 16 layers' energies by at most 0.02 eV (0.3% on average). The layer is a perfect crystal with at most three molecules in its cell, on a flat face. So small a cell can space the heads unevenly, which overstates a layer's crowding. A real layer has disordered chains, domains and pinholes, and may rebuild the face, as thiolates do on Cu, Ag and Au by binding adatoms. The search started from the stated form of the head, with acidic protons free to move, so another form may be lower. No barrier to forming the layer, or to its falling apart, was calculated. The energies leave out the entropy that a gas loses on binding, and any solvent, so they don't by themselves say which density forms. ", "face": {"name": "bare Ta(110)", "made": "The slab was cut from the bulk crystal, with 4 atomic layers. The lowest 2 are held at the bulk's places. It keeps the lattice constants of r²SCAN+rVV10, and was relaxed again in each layer's own cell."}, "molecule": {"formula": "C₈H₁₉O₃P", "smiles": "OP(=O)(O)CCCCCCCC", "R": "octyl"}, "equation": "R–PO(OH)₂ → RPO₃H* + ½ H₂", "notation": "* marks what is on the face, and a negative energy is downhill from the clean face and the gas. A tilt is from the face's normal, and the thickness runs from the clean face's highest atom to each molecule's highest, both other than H, and is averaged over the cell's molecules. The change of work function is that of the vacuum level over the face, against that under the slab.", "layers": [{"molecules_per_nm²": 5.21, "area_per_molecule_Å²": 19.2, "molecules_in_the_cell": 2, "k_points": "5×9", "energy_of_the_equation_per_molecule_eV": {"rev-vdW-DF2": -3.56, "r²SCAN+rVV10": -3.84, "optB88-vdW": -3.95, "BEEF-vdW": -2.87}, "energy_per_area_in_rev-vdW-DF2_eV_per_nm²": -18.5, "change_of_work_function_eV": {"rev-vdW-DF2": -2.78, "r²SCAN+rVV10": -2.98, "optB88-vdW": -2.75, "BEEF-vdW": -2.71}, "work_function_of_the_clean_slab_eV": {"rev-vdW-DF2": 5.02, "r²SCAN+rVV10": 5.0, "optB88-vdW": 4.99, "BEEF-vdW": 5.01}, "tilt_of_each_tail_degrees": [25, 24], "thickness_Å": 12.5, "gauche_bonds_within_the_cell's_tails": 0, "each_molecule's_bonds_to_the_face_Å": ["O–Ta 2.20, O–Ta 2.22", "O–Ta 2.23, O–Ta 2.27, O–Ta 2.34, O–Ta 2.35"], "packings_relaxed_with_the_potential": 236, "DFT's_other_packings_above_it_eV_per_molecule": [0.12, 0.15, 0.15, 0.15, 0.17]}, {"molecules_per_nm²": 4.35, "area_per_molecule_Å²": 23.0, "molecules_in_the_cell": 1, "k_points": "8×10", "energy_of_the_equation_per_molecule_eV": {"rev-vdW-DF2": -3.64, "r²SCAN+rVV10": -3.87, "optB88-vdW": -4.07, "BEEF-vdW": -3.25}, "energy_per_area_in_rev-vdW-DF2_eV_per_nm²": -15.8, "change_of_work_function_eV": {"rev-vdW-DF2": -2.48, "r²SCAN+rVV10": -2.68, "optB88-vdW": -2.44, "BEEF-vdW": -2.4}, "work_function_of_the_clean_slab_eV": {"rev-vdW-DF2": 4.98, "r²SCAN+rVV10": 5.01, "optB88-vdW": 4.99, "BEEF-vdW": 5.01}, "tilt_of_each_tail_degrees": [37], "thickness_Å": 11.7, "gauche_bonds_within_the_cell's_tails": 0, "each_molecule's_bonds_to_the_face_Å": ["O–Ta 2.10, O–Ta 2.16"], "packings_relaxed_with_the_potential": 236, "DFT's_other_packings_above_it_eV_per_molecule": [0.1, 0.14]}, {"molecules_per_nm²": 3.72, "area_per_molecule_Å²": 26.8, "molecules_in_the_cell": 2, "k_points": "4×9", "energy_of_the_equation_per_molecule_eV": {"rev-vdW-DF2": -3.69, "r²SCAN+rVV10": -3.99, "optB88-vdW": -4.07, "BEEF-vdW": -3.16}, "energy_per_area_in_rev-vdW-DF2_eV_per_nm²": -13.8, "change_of_work_function_eV": {"rev-vdW-DF2": -2.35, "r²SCAN+rVV10": -2.53, "optB88-vdW": -2.33, "BEEF-vdW": -2.3}, "work_function_of_the_clean_slab_eV": {"rev-vdW-DF2": 5.02, "r²SCAN+rVV10": 5.0, "optB88-vdW": 4.98, "BEEF-vdW": 5.0}, "tilt_of_each_tail_degrees": [48, 50], "thickness_Å": 10.1, "gauche_bonds_within_the_cell's_tails": 0, "each_molecule's_bonds_to_the_face_Å": ["O–Ta 2.27, O–Ta 2.27, O–Ta 2.29, O–Ta 2.29", "O–Ta 2.17, O–Ta 2.19"], "packings_relaxed_with_the_potential": 234, "DFT's_other_packings_above_it_eV_per_molecule": [0.12, 0.18, 0.27]}], "between_the_densities": {"molecules_per_nm²_with_the_lowest_energy_per_molecule": {"rev-vdW-DF2": 3.72, "r²SCAN+rVV10": 3.72, "optB88-vdW": 3.72, "BEEF-vdW": 4.35}, "one_density_is_within_0.05_eV_of_the_lowest_in_every_method": false, "energy_of_each_added_molecule_eV": {"from 3.72 to 4.35 per nm²": {"rev-vdW-DF2": -3.3, "r²SCAN+rVV10": -3.2, "optB88-vdW": -4.1, "BEEF-vdW": -3.8}, "from 4.35 to 5.21 per nm²": {"rev-vdW-DF2": -3.1, "r²SCAN+rVV10": -3.7, "optB88-vdW": -3.4, "BEEF-vdW": -1.0}}, "note": "An added molecule's energy is a small difference between two layers, which magnifies their errors several times."}, "structure_of_one_layer": {"molecules_per_nm²": 4.35, "cell_Å": [[4.754, 2.689, 0.0], [-3.803, 2.689, 0.0], [0.0, 0.0, 42.0]], "atoms_Å": ["Ta 0.95 1.34 1.00 held", "Ta 1.90 2.69 3.33 held", "Ta -1.88 1.37 5.65", "Ta -0.94 2.72 8.10", "Ta 0.00 4.03 1.00 held", "Ta 0.00 0.00 3.33 held", "Ta 0.93 1.33 5.65", "Ta 1.90 2.69 7.73", "Ta -1.90 1.34 1.00 held", "Ta -0.95 2.69 3.33 held", "Ta -0.00 4.04 5.66", "Ta 0.00 0.00 8.13", "O -0.77 2.65 10.25", "P -0.17 1.44 11.00", "O -0.19 0.12 10.21", "O 1.33 1.74 11.45", "C -1.14 1.26 12.50", "C -0.75 0.09 13.41", "C -1.79 -0.12 14.51", "C -1.45 -1.24 15.49", "C -2.55 -1.46 16.53", "C -2.23 -2.55 17.56", "C -3.37 -2.77 18.56", "C -3.07 -3.88 19.57", "H 2.01 1.17 10.98", "H -2.18 1.14 12.14", "H -1.09 2.22 13.05", "H 0.25 0.26 13.85", "H -0.67 -0.84 12.80", "H -2.77 -0.32 14.04", "H -1.91 0.83 15.08", "H -0.49 -1.01 16.01", "H -1.27 -2.18 14.94", "H -2.75 -0.51 17.06", "H -3.49 -1.72 16.01", "H -2.01 -3.50 17.03", "H -1.31 -2.28 18.10", "H -4.30 -3.01 18.01", "H -3.57 -1.83 19.09", "H -3.91 -4.02 20.27", "H -2.17 -3.64 20.17", "H -2.88 -4.84 19.06"]}, "run_times": ["rev-vdW-DF2 relaxation of a molecule in VASP, with the learned potential PET-MAD-S choosing the steps, 4 runs (31 atoms): 406 to 775 s each on 32 vCPUs (AMD EPYC).", "single points of a molecule in VASP, in rev-vdW-DF2, optB88-vdW, BEEF-vdW (31 atoms): 419 s on 32 vCPUs (AMD EPYC).", "single points of a molecule in VASP, in r²SCAN+rVV10 (31 atoms): 472 s on 32 vCPUs (AMD EPYC).", "rev-vdW-DF2 relaxation of a molecule in VASP, with the learned potential PET-MAD-S choosing the steps (2 atoms): 160 s on 8 vCPUs (AMD EPYC).", "single points of a molecule in VASP, in rev-vdW-DF2, optB88-vdW, BEEF-vdW (2 atoms): 206 s on 8 vCPUs (AMD EPYC).", "single points of a molecule in VASP, in r²SCAN+rVV10 (2 atoms): 183 s on 8 vCPUs (AMD EPYC).", "search over packings with the learned potential PET-MAD-S and D3, 12 runs (44 to 88 atoms): 200 to 939 s each on 32 vCPUs (AMD EPYC, Intel Xeon).", "rev-vdW-DF2 relaxation in VASP, with the learned potential PET-MAD-S choosing the steps, 11 runs (80 to 88 atoms): 1,253 to 9,330 s each on 32 vCPUs (AMD EPYC, Intel Xeon).", "rev-vdW-DF2 relaxation in VASP, with the learned potential PET-MAD-S choosing the steps, 10 runs (12 to 42 atoms): 560 to 3,608 s each on 16 vCPUs (AMD EPYC, Intel Xeon).", "single points in VASP, in rev-vdW-DF2, optB88-vdW, BEEF-vdW, 2 runs (80 to 88 atoms): 2,965 to 3,606 s each on 32 vCPUs (AMD EPYC).", "single points in VASP, in r²SCAN+rVV10, 6 runs (12 to 88 atoms): 2,672 to 7,289 s each on 32 vCPUs (AMD EPYC, Intel Xeon).", "single points in VASP, in rev-vdW-DF2, with spin, 2 runs (80 to 88 atoms): 720 to 1,450 s each on 32 vCPUs (AMD EPYC).", "single points in VASP, in rev-vdW-DF2, optB88-vdW, BEEF-vdW, 4 runs (12 to 42 atoms): 1,809 to 4,325 s each on 16 vCPUs (AMD EPYC).", "search over packings with the learned potential PET-MAD-S and D3, 6 runs (24 to 42 atoms): 95 to 327 s each on 16 vCPUs (AMD EPYC, Intel Xeon).", "single points in VASP, in rev-vdW-DF2, with spin (42 atoms): 1,054 s on 16 vCPUs (AMD EPYC)."]}